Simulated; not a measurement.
{"subject": "Segregation of O to the Σ5 (210)[001] symmetric tilt boundary of W (bcc)", "series": ["Guests at the Σ5 (210)[001] symmetric tilt boundary of W (bcc), in which the guest changes", "O at the grain boundaries of W (bcc), in which the boundary changes", "O at the Σ5 (210)[001] symmetric tilt boundary of bcc metals, in which the host changes"], "method": "Plane-wave PAW r²SCAN, at a cutoff of 540 eV, with no spin–orbit coupling, zero-point energy or entropy. The periodic cell has 146 sites and one guest for every 0.90 nm² of the boundary, 7.1 Å from its images. Its size is fixed, and its second boundary, whose atoms are held, is 13.2 Å away. The learned potential PET-MAD proposed forms at the boundary from 118 starts. r²SCAN relaxed 8 of those forms, mostly the likeliest to be lowest. The perfect crystal, in a cell of 128 sites, was searched likewise. The starts had the guest both on sites and in holes, and an atom that it replaces goes to the perfect crystal. A guest beside a vacancy wasn't tried, and a large one may lie lower there. Relaxations ran to 0.015 eV/Å, looser than the program's default, on 4 k-points with a Gaussian smearing of 0.25 eV. Each energy is a single point on 24 k-points, at a smearing of 0.15 eV, with a search for lower electronic states, extrapolated to no smearing. In those the program solves a few k-points and interpolates to the rest, which isn't its default, and the search's trials take a coarser mesh. The other cells' meshes are about as dense. The other methods are such single points on r²SCAN's lowest structures, scaled to their own volume of W: PBEsol (510 eV, lengths × 0.9952) and RPBE (510 eV, lengths × 1.0091). Neighbours are an element's atoms up to 1.25 times as far as its nearest. A segregation energy is a form's energy less that of the guest's lowest form in the perfect crystal, so a negative one means that the boundary binds it. Whether the guest would dissolve or precipitate isn't tested.", "known_errors": "In our tests on 14 cases in metals, twice the area moved the lowest segregation energy by 0.04 eV on average (6% of the mean size, and at most 0.20 eV), and the change in the work of separation by 0.05 eV on average (5% of the mean size, and at most 0.39 eV). Harder searches on other potentials found a form over 0.05 eV lower, in the bulk or at the boundary, in none of 40 random cases, and on the faces in 1 of 40.", "lab_check": "This sort missed its lab check, of segregation energies in metals. Differences between guests' enthalpies in one metal were off by 0.43 eV, or 139% of their measured size. The median of three of our higher-energy boundaries stood for a polycrystal. Ours is the lowest site's energy at 0 K, while a measurement is made hot, and averages over many sites.", "clean_boundary": {"method": "r²SCAN", "crystal": "bcc", "sigma": 5, "disorientation_deg": 36.87, "energy_J_m2": 2.856, "excess_volume_A": 0.3, "work_of_separation_J_m2": 5.21, "roomiest_hole_radius_A": 2.09, "roomiest_hole_radius_in_the_bulk_A": 1.77, "repeat_in_coincidence_cells": 4, "found_by": "A search of 7,752 trials on interatomic potentials, ranked by the learned PET-MAD, varied the grains' slide, the boundary's number of atoms and its repeat, at the crystal's composition. r²SCAN relaxed the lowest candidates, and this is the lowest of those that ended soundly, or the simplest that ties with it. Another form lies within 3% of its energy."}, "in_the_perfect_crystal": [{"form": "interstitial", "r²SCAN": {"nearest_site_of_the_clean_cell_A": 1.76, "guest_to_neighbours_A": {"W": [1.95, 1.95, 1.96, 1.96]}, "guest_Voronoi_volume_A3": 10.2, "largest_move_of_the_host_A": 0.19, "guest_Bader_charge_e": -1.31}}, {"form": "in place of W", "r²SCAN": {"site_without_the_guest": {"neighbours": "14 W at a mean 2.92 Å", "Voronoi_volume_A3": 15.9}, "guest_off_that_site_A": 1.28, "guest_to_neighbours_A": {"W": [2.05, 2.21, 2.21, 2.21, 2.21]}, "guest_Voronoi_volume_A3": 13.7, "largest_move_of_the_host_A": 0.16, "guest_Bader_charge_e": -1.23, "above_the_lowest_eV": 0.28}}], "at_the_boundary": [{"form": "interstitial, 0.9 Å from the plane", "such_places_per_nm2": 2.23, "r²SCAN": {"nearest_site_of_the_clean_cell_A": 1.66, "guest_to_neighbours_A": {"W": [2.04, 2.09, 2.1, 2.16, 2.16]}, "guest_Voronoi_volume_A3": 12.0, "largest_move_of_the_host_A": 0.43, "guest_Bader_charge_e": -1.3, "segregation_energy_eV": -3.41}}, {"form": "interstitial, 0.9 Å from the plane", "such_places_per_nm2": 2.23, "r²SCAN": {"nearest_site_of_the_clean_cell_A": 1.33, "guest_to_neighbours_A": {"W": [2.04, 2.09, 2.09, 2.16, 2.16]}, "guest_Voronoi_volume_A3": 12.0, "largest_move_of_the_host_A": 0.77, "guest_Bader_charge_e": -1.3, "segregation_energy_eV": -3.37}}, {"form": "interstitial, 0.9 Å from the plane", "such_places_per_nm2": 2.23, "r²SCAN": {"nearest_site_of_the_clean_cell_A": 1.11, "guest_to_neighbours_A": {"W": [2.04, 2.09, 2.09, 2.16, 2.16]}, "guest_Voronoi_volume_A3": 12.0, "largest_move_of_the_host_A": 1.07, "guest_Bader_charge_e": -1.3, "segregation_energy_eV": -3.34}}, {"form": "interstitial, 0.5 Å from the plane", "such_places_per_nm2": 2.23, "r²SCAN": {"nearest_site_of_the_clean_cell_A": 1.81, "guest_to_neighbours_A": {"W": [2.07, 2.11, 2.12, 2.17, 2.35]}, "guest_Voronoi_volume_A3": 12.2, "largest_move_of_the_host_A": 0.28, "guest_Bader_charge_e": -1.3, "segregation_energy_eV": -3.27}}, {"form": "interstitial, 0.5 Å from the plane", "such_places_per_nm2": 2.23, "r²SCAN": {"nearest_site_of_the_clean_cell_A": 1.78, "guest_to_neighbours_A": {"W": [2.07, 2.1, 2.13, 2.18, 2.35]}, "guest_Voronoi_volume_A3": 12.2, "largest_move_of_the_host_A": 0.56, "guest_Bader_charge_e": -1.3, "segregation_energy_eV": -3.24}}, {"form": "off its site, 0.4 Å from the plane, with one W site left empty 3.4 Å away", "such_places_per_nm2": 2.23, "r²SCAN": {"site_without_the_guest": {"neighbours": "9 W at a mean 2.74 Å", "Voronoi_volume_A3": 16.1}, "guest_off_that_site_A": 3.35, "guest_to_neighbours_A": {"W": [2.02, 2.02, 2.04, 2.08]}, "guest_Voronoi_volume_A3": 12.6, "largest_move_of_the_host_A": 1.2, "guest_Bader_charge_e": -1.25, "segregation_energy_eV": -2.68}}], "lowest_form": {"segregation_energy_eV": {"r²SCAN": -3.41, "PBEsol": -3.22, "RPBE": -3.11}, "agreement": "The methods agree on the sign. In r²SCAN, PBEsol and RPBE the boundary binds the guest. They span 0.30 eV, or 9% of the largest."}, "cohesion": {"method": "The cell is parted at the weakest cut that was found for the clean boundary (others may be as weak) by 13 Å of vacuum, with a dipole correction, and relaxed. The change in the work of separation is the guest's energy on the faces less that in its lowest form at the boundary (Rice and Wang's measure), so a positive one strengthens it and a negative one embrittles it. This is ideal brittle parting, with no plasticity, and it matters only as far as the guest gathers there. r²SCAN relaxed 3 of the potential's forms on the faces. Places that would also send a loosely bound W atom of the face to the perfect crystal aren't counted.", "lab_check": "This sort passed its lab check, of the sign of a guest's effect on cohesion in metals. Most of those measurements are loose, and the size of the change is unchecked.", "with_the_guest_in_its_lowest_form_on_or_just_under_either_face": {"form": "added, 0.4 Å beyond the outermost plane of a face", "r²SCAN": {"guest_to_neighbours_A": {"W": [2.01, 2.02, 2.18]}, "largest_move_of_the_host_A": 0.11, "guest_Bader_charge_e": -1.18, "change_in_work_function_eV": 0.0, "segregation_energy_eV": -5.77}, "change_in_work_of_separation_eV_per_guest": {"r²SCAN": -2.36, "PBEsol": -2.28, "RPBE": -2.46}, "at_this_coverage": {"r²SCAN": {"J_m2": -0.42, "percent_of_the_clean_work": -8.1}}, "agreement": "The methods agree on the sign. In r²SCAN, PBEsol and RPBE it lowers the work of separation of the boundary. They span 0.18 eV, or 7% of the largest."}, "with_the_guest_left_where_that_cut_finds_it": {"form": "added, 1.3 Å beyond the outermost plane of a face", "r²SCAN": {"guest_to_neighbours_A": {"W": [1.92, 1.95]}, "largest_move_of_the_host_A": 0.17, "guest_Bader_charge_e": -1.1, "change_in_work_function_eV": 0.25, "segregation_energy_eV": -5.46}, "change_in_work_of_separation_eV_per_guest": {"r²SCAN": -2.05, "PBEsol": -1.97, "RPBE": -2.26}, "at_this_coverage": {"r²SCAN": {"J_m2": -0.37, "percent_of_the_clean_work": -7.0}}, "agreement": "The methods agree on the sign. In r²SCAN, PBEsol and RPBE it lowers the work of this parting, which isn't the easiest. They span 0.29 eV, or 13% of the largest."}}, "structure": {"about": "The lowest form at the boundary, relaxed in r²SCAN, in Å, from the guest outwards. The boundary is normal to z.", "cell": [[12.676, 0.0, 0.0], [0.0, 7.086, 0.0], [0.0, 0.0, 26.468]], "atoms": "O 0.00 0.00 0.00; W 0.00 1.95 -0.60; W 1.34 -0.83 1.36; W -1.38 -0.80 1.35; W -1.60 -0.33 -1.42; W 1.60 -0.33 -1.42; W 0.01 -2.44 -2.21; W -1.63 -3.06 -0.14; W 1.63 -3.07 -0.14; W -0.02 -0.22 3.50; W 1.62 1.86 2.52; W -1.64 1.86 2.53; W 0.01 0.42 -3.53; W -3.16 1.81 -0.59; W 3.17 1.81 -0.61; W -0.01 -3.13 2.00; W 3.79 -0.51 0.88; W -3.84 -0.49 0.90; W -1.58 2.51 -2.81; W 1.59 2.51 -2.82; W -3.18 -2.40 -2.19; W 3.19 -2.40 -2.19; W 3.13 -0.27 3.41; W -3.17 -0.27 3.41; W -3.16 0.43 -3.57; W 3.17 0.43 -3.58; W 3.16 -3.06 2.00; W -3.18 -3.05 2.00; W -1.58 -1.70 -4.27; W 1.60 -1.70 -4.28; W 1.55 -2.41 4.08; W -1.59 -2.40 4.08; W -4.75 -0.25 -1.57; W 4.75 -0.25 -1.58; W -0.02 2.56 4.74; W 4.78 1.77 2.38; W -4.81 1.78 2.38; W 4.77 -3.04 -0.13; W -4.78 -3.03 -0.13; W 1.57 0.44 5.48; W -1.61 0.44 5.49; W 0.01 3.25 -4.96; W -1.58 1.13 -5.67; W 1.60 1.13 -5.68; W -4.75 2.54 -2.85; W 4.76 2.55 -2.86; W 3.15 2.53 4.70; W -3.19 2.54 4.71; W 6.32 -0.61 0.59; W -0.02 -1.70 6.21; W 0.01 -0.98 -6.39; W -6.33 1.87 -0.63; W -4.75 -1.70 -4.32; W 4.76 -1.70 -4.33; W 4.73 -2.41 4.04; W -4.76 -2.41 4.04; W -3.17 3.26 -4.97; W 3.18 3.26 -4.97; W 6.32 -0.31 3.23; W -6.34 -2.39 -2.21; W 3.15 -1.70 6.17; W -3.19 -1.70 6.18; W -3.16 -0.98 -6.41; W 4.75 0.43 5.42; W 3.18 -0.98 -6.42; W -4.78 0.44 5.42; W 6.33 -2.98 1.97; W -6.33 0.44 -3.60; W -4.75 1.14 -5.71; W 4.76 1.14 -5.72; W -0.03 1.15 7.61; W 1.56 3.26 6.86; W -1.61 3.26 6.86; W -1.57 -3.11 -7.05; W 1.60 -3.11 -7.07; W 0.01 1.83 -7.77; W 6.32 2.52 4.65; W 3.15 1.14 7.56; W -3.19 1.14 7.57; W 1.56 -0.98 8.30; W -1.61 -0.98 8.31; W -3.16 1.84 -7.79; W 3.19 1.84 -7.82; W -1.57 -0.27 -8.52; W 1.60 -0.27 -8.54; W -6.33 3.26 -4.99; W 4.74 3.26 6.82; W -4.77 3.26 6.83; W 6.32 -1.70 6.13; W -6.33 -0.98 -6.43; W -4.74 -3.11 -7.10; W 4.77 -3.11 -7.12; W 0.00 -2.42 -9.16; W -0.03 -3.11 9.00; W 4.73 -0.98 8.26; W -4.77 -0.98 8.28; W -4.74 -0.25 -8.56; W 4.77 -0.25 -8.60; W 6.32 1.13 7.53; W 3.15 -3.11 8.94; W 1.55 1.84 9.70; W -3.14 -2.41 -9.18; W -3.20 -3.11 8.97; W 3.17 -2.41 -9.20; W -1.61 1.85 9.72; W -1.57 2.52 -9.78; W -6.33 1.84 -7.85; W 1.59 2.53 -9.82; W -0.03 -0.24 10.47; W 0.04 0.41 -10.73; W 3.15 -0.27 10.41; W 4.73 1.83 9.64; W -3.19 -0.25 10.43; W -4.77 1.84 9.66; W -3.17 0.44 -10.78; W -4.69 2.55 -9.91; W 3.22 0.48 -10.84; W 6.32 -3.11 8.92; W 4.76 2.58 -10.00; W -6.32 -2.40 -9.21; W 1.57 -2.40 11.07; W -1.62 -2.40 11.08; W -1.57 -1.74 -11.23; W 1.57 -1.78 -11.24; W -0.02 2.58 11.88; W 6.32 -0.27 10.39; W 4.74 -2.42 11.04; W -4.80 -2.41 11.05; W -0.13 2.89 -11.98; W -4.72 -1.77 -11.25; W 4.75 -1.81 -11.26; W 3.16 2.53 11.69; W -3.25 2.55 11.78; W 6.33 0.52 -10.87; W -2.70 2.89 -12.16; W 1.52 0.48 12.71; W 2.37 2.78 -12.30; W -1.59 0.52 12.74; W 0.00 -1.81 13.14; W 4.71 0.41 12.60; W 6.31 2.52 11.65; W -4.76 0.44 12.65; W 3.17 -1.78 13.11; W -3.21 -1.77 13.12; W -5.23 2.89 -12.44; W 4.87 2.89 -12.62; W 6.31 -1.74 13.11"}, "run_times": ["relaxations with the learned potential PET-MAD, which propose the guest's sites, 4 runs (128 to 146 atoms): 50 to 526 s each on 16 vCPUs (AMD EPYC, Intel Xeon).", "r²SCAN relaxation, 4 runs (128 to 129 atoms): 142 to 431 s each on 8 vCPUs (AMD EPYC).", "r²SCAN single point, with a search for lower electronic states, in the DFT code, 2 runs (128 to 146 atoms): 325 to 1,253 s each on 16 vCPUs (AMD EPYC).", "r²SCAN single point, with a search for lower electronic states, in the DFT code, 2 runs (128 to 129 atoms): 34 to 43 s each on one H200.", "PBEsol stresses of the perfect crystal, for its lattice, in the DFT code (1 atoms): 4 s on 16 vCPUs (AMD EPYC).", "PBEsol single point, with a search for lower electronic states, in the DFT code, 2 runs (128 to 129 atoms): 16 to 17 s each on one H200.", "RPBE stresses of the perfect crystal, for its lattice, in the DFT code (1 atoms): 5 s on 16 vCPUs (AMD EPYC).", "RPBE single point, with a search for lower electronic states, in the DFT code, 2 runs (128 to 129 atoms): 18 to 27 s each on one H200.", "r²SCAN relaxation, 12 runs (146 to 147 atoms): 261 to 875 s each on 16 vCPUs (AMD EPYC, Intel Xeon).", "r²SCAN relaxation, 8 runs (145 to 147 atoms): 17 to 28 s each on one H100.", "r²SCAN single point, with a search for lower electronic states, in the DFT code, 9 runs (146 to 147 atoms): 50 to 111 s each on one H100.", "PBEsol single point, with a search for lower electronic states, in the DFT code, 5 runs (146 to 147 atoms): 25 to 46 s each on one H100.", "RPBE single point, with a search for lower electronic states, in the DFT code, 5 runs (146 to 147 atoms): 26 to 50 s each on one H100."]}